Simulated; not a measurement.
{"series": "Adsorption of CHF3 on NHx-ended nitrides", "what_changes": "the nitride", "about": "These values are gathered from the members' own records, and the series may have further members that aren't given here. A pair of members is compared in the methods that have both. The methods disagree on it if two put it in opposite orders, each by more than any stated margin, and it's otherwise too close to tell if one is within that margin. Signs are counted likewise. A percentage is null where the mean size is within the margin. Agreement between methods doesn't show that they're right.", "quantities": [{"quantity": "adsorption energy, in eV", "methods_and_checks": ["Plane-wave PAW DFT, with one adsorbate in a periodic slab's cell. A learned potential proposed the poses, r²SCAN+rVV10 relaxed the best, and the other functionals took its lowest structure, which they relaxed again on metals and left as it was elsewhere, so another form may be lower in them. Each value is for the lowest structure found in which the adsorbate stays whole, counted from the clean slab and the free adsorbate, and is negative for binding. A member that reacted in every start, or in effect in its lowest structure, is missing. Reactions weren't searched for and no barrier was calculated, so a member with no remark on a lower product may be only metastable too. Members can also differ in their cell, as each one's coverage shows, and unlike surfaces in their slab's thickness and in how fully they're ended."], "members": [{"member": "AlN(0001), with NH₂ on three in four of the top Al atoms and NH₃ on the rest", "note": "1.0 per nm²; no bond to the surface; its class is unchecked against measurements", "r²SCAN+rVV10": -0.27, "rev-vdW-DF2": -0.21, "RPBE-D3": -0.23, "HSE06-D3": -0.22, "ωB97M-V": -0.27}, {"member": "β-Si₃N₄(0001) with 6.0 NH₂ and 6.0 NH per nm²", "note": "0.7 per nm²; no bond to the surface; its class is unchecked against measurements", "r²SCAN+rVV10": -0.48, "rev-vdW-DF2": -0.37, "RPBE-D3": -0.38, "HSE06-D3": -0.39, "ωB97M-V": -0.48}, {"member": "TiN(111), with a full layer of NH in the places of the next N", "note": "1.1 per nm²; no bond to the surface; its class is unchecked against measurements", "r²SCAN+rVV10": -0.32, "rev-vdW-DF2": -0.25, "vdW-DF2": -0.25}, {"member": "GaN(0001), with NH₂ on three in four of the top Ga atoms and NH₃ on the rest", "note": "1.0 per nm²; no bond to the surface; its class is unchecked against measurements", "r²SCAN+rVV10": -0.26, "rev-vdW-DF2": -0.2, "RPBE-D3": -0.21, "HSE06-D3": -0.21, "ωB97M-V": -0.26}, {"member": "θ-TaN(0001), with a full layer of NH in the places of the next N", "note": "1.1 per nm²; no bond to the surface; its class is unchecked against measurements", "r²SCAN+rVV10": -0.3, "rev-vdW-DF2": -0.22, "vdW-DF2": -0.23}], "agreement": {"margin": 0.05, "all methods": {"on_each_member's_sign": {"agree": 5, "disagree": 0}, "on_each_pair's_order": {"agree": 4, "disagree": 0, "too_close_to_tell": 6}}, "rev-vdW-DF2 against r²SCAN+rVV10": {"on_each_member's_sign": {"agree": 5, "disagree": 0}, "on_each_pair's_order": {"agree": 4, "disagree": 0, "too_close_to_tell": 6}, "mean_difference": 0.076, "mean_absolute_difference_as_percent_of_the_mean_size": 23.3, "mean_absolute_difference_in_changes_between_members_as_percent_of_their_mean_size": 24.5}, "RPBE-D3 against r²SCAN+rVV10": {"on_each_member's_sign": {"agree": 3, "disagree": 0}, "on_each_pair's_order": {"agree": 2, "disagree": 0, "too_close_to_tell": 1}, "mean_difference": 0.0633, "mean_absolute_difference_as_percent_of_the_mean_size": 18.8, "mean_absolute_difference_in_changes_between_members_as_percent_of_their_mean_size": 27.3}, "HSE06-D3 against r²SCAN+rVV10": {"on_each_member's_sign": {"agree": 3, "disagree": 0}, "on_each_pair's_order": {"agree": 2, "disagree": 0, "too_close_to_tell": 1}, "mean_difference": 0.0633, "mean_absolute_difference_as_percent_of_the_mean_size": 18.8, "mean_absolute_difference_in_changes_between_members_as_percent_of_their_mean_size": 18.2}, "ωB97M-V against r²SCAN+rVV10": {"on_each_member's_sign": {"agree": 3, "disagree": 0}, "on_each_pair's_order": {"agree": 2, "disagree": 0, "too_close_to_tell": 1}, "mean_difference": 0.0, "mean_absolute_difference_as_percent_of_the_mean_size": 0.0, "mean_absolute_difference_in_changes_between_members_as_percent_of_their_mean_size": 0.0}, "vdW-DF2 against r²SCAN+rVV10": {"on_each_member's_sign": {"agree": 2, "disagree": 0}, "on_each_pair's_order": {"agree": 0, "disagree": 0, "too_close_to_tell": 1}, "mean_difference": 0.07, "mean_absolute_difference_as_percent_of_the_mean_size": 22.6, "mean_absolute_difference_in_changes_between_members_as_percent_of_their_mean_size": null}}}]}